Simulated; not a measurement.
{"title": "P dissolved in RuAl, between its sites and at its vacancies", "series": ["Light impurities in RuAl, at Al vacancies", "Light impurities in RuAl, at Ru vacancies", "Light impurities in RuAl, between the sites", "P in intermetallic compounds, at vacancies", "P in intermetallic compounds, between the sites"], "method": "Plane-wave PAW DFT in VASP 6.6.1, in a neutral periodic cell of the ideal crystal, of fixed size, with no spin–orbit coupling. The supercells have no spin, though PBEsol tested the guest's main structures for a moment. The learned potentials PET-MAD-S 1.6 and PET-OMat-S 1.0 proposed structures and shaped the optimiser's steps, and give none of the values. r²SCAN relaxed them with quicker settings: a coarse 2×2×2 k-mesh, a smearing of 0.2 eV, a cutoff of 400 eV, and softer PAW datasets, some with fewer semicore shells. Those also gave the guest's force constants, by central differences with the host held still. Its final energies are single points at 500 eV, with the recommended or harder datasets, on a 5×5×5 mesh in the coarse mesh's density (Harris's energy), extrapolated from a smearing of 0.1 eV to none. For those each structure was given any symmetry that it had within 0.1 Å, and stretched to those datasets' lattice, which was relaxed at 800 eV. r²SCAN+rVV10, PBEsol and RPBE gave single points at those structures on the coarse mesh, stretched to each one's own lattice (for r²SCAN+rVV10 only to first order, by the pressure), and take r²SCAN's correction for the mesh and its force constants. Each relaxed its own gases and elements.", "search": "Each potential relaxed the guest from starts all over the crystal and within 2.8 Å of each vacancy, and shook the lowest forms. Forms with a neighbour of another element in the vacancy, and the guest at that neighbour's site, were also sought. r²SCAN screened the unlike low ones by single points, and relaxed the likeliest. A lower form can be missed, and the guest meets no other defect or guest. Twenty random cases were searched again, harder and from another seed but with the same potentials. They gave no lower interstitial, and one trap that was 0.04 eV lower. ", "definitions": "A solution energy is that of putting one guest atom in the crystal, in the lowest form found, and is positive where that costs energy. It's static unless it has the zero-point energies, of the guest and the gas alone. At a vacancy the guest may take the empty site or lie beside it, and the removed atom joins its own pure element (face-centred cubic Al; hexagonal close-packed Ru), so those energies are lower in a crystal that is poor in that element, and the sites are not for one equilibrium. A binding energy is that gained when an interstitial guest meets a vacancy that is already there. A solubility is the guests per host atom in equilibrium with 1 bar of each named gas, for an ideal gas and guests that don't meet. Above about −2 it only says how far the guest's activity must fall for the solution to be dilute, and any compound that the guest forms with the host would cap it. Values at a temperature count the guest's own harmonic vibrations and its equivalent places, but not the host's vibrations, expansion, melting or changes of phase, which can be worth a decade or two. A relaxation volume is the defect's swelling of the crystal at a fixed shape: the rise in the cell's pressure times its volume, over the bulk modulus for an even scaling of the perfect crystal. A free crystal's can differ much where the crystal is anisotropic or its atoms shift under pressure, and a small one even in sign. The strain energy is roughly what the even swelling would release, and hasn't been taken off.", "known_errors": "We found no sound measurement for this sort of guest and host, so these values are unchecked. In tests, a still finer mesh moved solution and binding energies by up to 0.07 eV (6%) in eight cases, harder datasets at 600 eV by up to 0.04 eV (1%) in six, and a self-consistent density moved five solution energies by up to 0.03 eV (1%). Seventeen metals' vacancies were within 3% of a second program's. The fine mesh's own correction can be 0.6 eV (20 to 60%), so the other methods, which borrow it, aren't wholly independent. The cell's size wasn't tested. Relaxation volumes come from the coarse mesh, and were up to 12% off for five interstitials, and probably about 20% for copper's vacancy, though one doubtful test gave 50%.", "host": {"name": "RuAl", "structure": "CsCl type", "space_group": "Pm-3m (221)", "r²SCAN lattice constants, Å": [2.983, 2.983, 2.983], "r²SCAN bulk modulus, under a uniform stretch with no relaxation, GPa": 222, "supercell": "108 sites, about 13 Å or more from their images", "formation energy, eV per atom": {"r²SCAN": -0.72, "r²SCAN+rVV10": -0.71, "PBEsol": -0.63, "RPBE": -0.64}, "r²SCAN mean Bader charges, e": {"Ru": -2.05, "Al": 2.05}}, "forms": {"as an interstitial": {"solution energy, eV": {"from P₂ gas": {"static": {"r²SCAN": 1.83, "r²SCAN+rVV10": 1.73, "PBEsol": 1.62, "RPBE": 2.0}, "with zero-point energies": {"r²SCAN": 1.9, "r²SCAN+rVV10": 1.79, "PBEsol": 1.69, "RPBE": 2.07}}, "from PH₃, leaving H₂": {"static": {"r²SCAN": 2.8, "r²SCAN+rVV10": 2.7, "PBEsol": 2.7, "RPBE": 2.81}, "with zero-point energies": {"r²SCAN": 2.66, "r²SCAN+rVV10": 2.56, "PBEsol": 2.55, "RPBE": 2.67}}}, "agreement": "r²SCAN, r²SCAN+rVV10, PBEsol and RPBE put the static solution energy from P₂ gas from 1.62 to 2.00 eV, a spread of 21% of r²SCAN's value.", "log₁₀ of the solubility in this form": {"under P₂": {"100 °C": {"r²SCAN": -30.3, "r²SCAN+rVV10": -28.9, "PBEsol": -27.6, "RPBE": -32.7}, "400 °C": {"r²SCAN": -19.0, "r²SCAN+rVV10": -18.3, "PBEsol": -17.5, "RPBE": -20.3}, "800 °C": {"r²SCAN": -13.8, "r²SCAN+rVV10": -13.3, "PBEsol": -12.8, "RPBE": -14.6}}, "under PH₃ and H₂": {"100 °C": {"r²SCAN": -36.6, "r²SCAN+rVV10": -35.3, "PBEsol": -35.3, "RPBE": -36.8}, "400 °C": {"r²SCAN": -20.1, "r²SCAN+rVV10": -19.4, "PBEsol": -19.4, "RPBE": -20.2}, "800 °C": {"r²SCAN": -12.3, "r²SCAN+rVV10": -11.9, "PBEsol": -11.9, "RPBE": -12.4}}}, "r²SCAN's lowest form": {"form": "The guest lies 1.49 Å from the nearest site, which is one of Al.", "guest's nearest atoms' distances, Å": {"Al": [2.15, 2.15], "Ru": [2.16, 2.16, 2.16, 2.16]}, "guest's Bader charge, e": -0.8, "guest's Bader volume, Å³": 13.3, "quanta of the guest's vibrations, meV": [60, 60, 65], "relaxation volume, Å³": 21.1, "strain energy of the fixed cell, eV": 0.21, "atoms around the guest (x y z from it, Å)": "Al 0.00 0.00 -2.15; Al 0.00 0.00 2.15; Ru -1.53 -1.53 0.00; Ru 1.53 1.53 0.00; Ru 1.53 -1.53 0.00; Ru -1.53 1.53 0.00; Al -3.00 0.00 1.54; Al 0.00 -3.00 1.54; Al 3.00 0.00 -1.54; Al 0.00 3.00 -1.54; Al 3.00 0.00 1.54; Al 0.00 3.00 1.54; Al -3.00 0.00 -1.54; Al 0.00 -3.00 -1.54"}}, "at the Al vacancy": {"lone vacancy's formation energy, eV": {"r²SCAN": 3.88, "r²SCAN+rVV10": 3.97, "PBEsol": 3.8, "RPBE": 3.55}, "solution energy, with the making of the vacancy, eV": {"from P₂ gas": {"static": {"r²SCAN": -1.11, "r²SCAN+rVV10": -1.35, "PBEsol": -1.62, "RPBE": -0.76}, "with zero-point energies": {"r²SCAN": -1.09, "r²SCAN+rVV10": -1.33, "PBEsol": -1.6, "RPBE": -0.74}}, "from PH₃, leaving H₂": {"static": {"r²SCAN": -0.14, "r²SCAN+rVV10": -0.37, "PBEsol": -0.55, "RPBE": 0.04}, "with zero-point energies": {"r²SCAN": -0.33, "r²SCAN+rVV10": -0.57, "PBEsol": -0.74, "RPBE": -0.14}}}, "binding energy, eV": {"static": {"r²SCAN": 6.82, "r²SCAN+rVV10": 7.05, "PBEsol": 7.05, "RPBE": 6.32}, "with zero-point energies": {"r²SCAN": 6.87, "r²SCAN+rVV10": 7.1, "PBEsol": 7.09, "RPBE": 6.37}}, "agreement": "r²SCAN, r²SCAN+rVV10, PBEsol and RPBE put the static binding energy from 6.32 to 7.05 eV, a spread of 11% of r²SCAN's value.", "log₁₀ of the vacancies per host atom that would trap half of the guests": {"100 °C": {"r²SCAN": -92.2, "r²SCAN+rVV10": -95.2, "PBEsol": -95.2, "RPBE": -85.3}, "400 °C": {"r²SCAN": -51.0, "r²SCAN+rVV10": -52.7, "PBEsol": -52.7, "RPBE": -47.2}, "800 °C": {"r²SCAN": -31.9, "r²SCAN+rVV10": -33.0, "PBEsol": -33.0, "RPBE": -29.6}}, "the lone vacancy, in r²SCAN": "Its lowest form found isn't the plain one. Site with no atom of its own within 0.7 Å: Ru (2.6 Å from the emptied site). An atom of Ru (0.3 Å from the emptied site) stands on a site of Al.", "in r²SCAN": {"form": "The guest is on a site of Al, 0.0 Å from its centre.", "guest's nearest atoms' distances, Å": {"Ru": [2.48, 2.48, 2.48, 2.48, 2.48, 2.48, 2.48, 2.48], "Al": [3.07, 3.07, 3.07, 3.07, 3.07, 3.07]}, "guest's Bader charge, e": -0.24, "guest's Bader volume, Å³": 12.3, "quanta of the guest's vibrations, meV": [30, 30, 30], "relaxation volume, Å³": -3.0, "strain energy of the fixed cell, eV": 0.0, "atoms around the guest (x y z from it, Å)": "Ru 1.43 -1.43 -1.43; Ru -1.43 1.43 -1.43; Ru 1.43 1.43 1.43; Ru -1.43 -1.43 -1.43; Ru 1.43 -1.43 1.43; Ru -1.43 1.43 1.43; Ru -1.43 -1.43 1.43; Ru 1.43 1.43 -1.43; Al -3.07 0.00 0.00; Al 0.00 0.00 3.07; Al 0.00 -3.07 0.00; Al 0.00 0.00 -3.07; Al 3.07 0.00 0.00; Al 0.00 3.07 0.00"}}, "at the Ru vacancy": {"lone vacancy's formation energy, eV": {"r²SCAN": 1.81, "r²SCAN+rVV10": 1.9, "PBEsol": 1.77, "RPBE": 1.62}, "solution energy, with the making of the vacancy, eV": {"from P₂ gas": {"static": {"r²SCAN": -1.17, "r²SCAN+rVV10": -1.38, "PBEsol": -1.47, "RPBE": -0.69}, "with zero-point energies": {"r²SCAN": -1.15, "r²SCAN+rVV10": -1.36, "PBEsol": -1.45, "RPBE": -0.66}}, "from PH₃, leaving H₂": {"static": {"r²SCAN": -0.2, "r²SCAN+rVV10": -0.41, "PBEsol": -0.4, "RPBE": 0.12}, "with zero-point energies": {"r²SCAN": -0.39, "r²SCAN+rVV10": -0.59, "PBEsol": -0.59, "RPBE": -0.06}}}, "binding energy, eV": {"static": {"r²SCAN": 4.81, "r²SCAN+rVV10": 5.01, "PBEsol": 4.87, "RPBE": 4.31}, "with zero-point energies": {"r²SCAN": 4.86, "r²SCAN+rVV10": 5.05, "PBEsol": 4.91, "RPBE": 4.35}}, "agreement": "r²SCAN, r²SCAN+rVV10, PBEsol and RPBE put the static binding energy from 4.31 to 5.01 eV, a spread of 15% of r²SCAN's value.", "log₁₀ of the vacancies per host atom that would trap half of the guests": {"100 °C": {"r²SCAN": -66.7, "r²SCAN+rVV10": -69.2, "PBEsol": -67.4, "RPBE": -59.8}, "400 °C": {"r²SCAN": -37.6, "r²SCAN+rVV10": -39.0, "PBEsol": -38.0, "RPBE": -33.8}, "800 °C": {"r²SCAN": -24.1, "r²SCAN+rVV10": -25.0, "PBEsol": -24.4, "RPBE": -21.8}}, "in r²SCAN": {"form": "The guest is on a site of Al, 0.24 Å from its centre. An atom of Al (2.8 Å from the guest) stands on a site of Ru.", "guest's nearest atoms' distances, Å": {"Ru": [2.32, 2.43, 2.43, 2.43, 2.49, 2.49, 2.49], "Al": [2.8, 2.92, 2.92, 2.92]}, "guest's Bader charge, e": -0.31, "guest's Bader volume, Å³": 12.6, "quanta of the guest's vibrations, meV": [32, 32, 38], "relaxation volume, Å³": 0.5, "strain energy of the fixed cell, eV": 0.0, "atoms around the guest (x y z from it, Å)": "Ru -1.34 1.34 1.34; Ru 1.57 1.31 1.31; Ru -1.31 1.31 -1.57; Ru -1.31 -1.57 1.31; Ru 1.56 -1.56 1.15; Ru -1.15 -1.56 -1.56; Ru 1.56 1.15 -1.56; Al 1.62 -1.62 -1.62; Al 0.14 -0.14 2.91; Al -2.91 -0.14 -0.14; Al 0.14 2.91 -0.14; Al 0.07 -3.27 -0.07; Al 3.27 -0.07 -0.07; Al 0.07 -0.07 -3.27"}}}, "run_times": ["a perfect crystal, relaxed in r²SCAN in VASP, 4 runs (1 to 2 atoms): 42 to 171 s each on 32 vCPUs (AMD EPYC, Intel Xeon).", "a perfect crystal, relaxed in PBEsol in VASP, 3 runs (1 to 2 atoms): 27 to 61 s each on 32 vCPUs (AMD EPYC).", "a perfect crystal, relaxed in RPBE in VASP, 3 runs (1 to 2 atoms): 25 to 104 s each on 32 vCPUs (AMD EPYC).", "a perfect crystal, relaxed in r²SCAN+rVV10 in VASP, 3 runs (1 to 2 atoms): 52 to 169 s each on 32 vCPUs (AMD EPYC, Intel Xeon).", "a reference gas, relaxed in r²SCAN in VASP, with its vibrations, 3 runs (2 to 4 atoms): 186 to 377 s each on 16 vCPUs (AMD EPYC).", "a reference gas, relaxed in PBEsol in VASP, with its vibrations, 3 runs (2 to 4 atoms): 65 to 195 s each on 16 vCPUs (AMD EPYC, Intel Xeon).", "a reference gas, relaxed in RPBE in VASP, with its vibrations, 3 runs (2 to 4 atoms): 90 to 153 s each on 16 vCPUs (AMD EPYC).", "a reference gas, relaxed in r²SCAN+rVV10 in VASP, with its vibrations, 3 runs (2 to 4 atoms): 446 to 859 s each on 16 vCPUs (AMD EPYC).", "single points in r²SCAN and r²SCAN+rVV10 in VASP, with Bader charges by critic2, and r²SCAN's levels on the fine mesh, 7 runs (107 to 109 atoms): 1,923 to 6,998 s each on 32 vCPUs (AMD EPYC, Intel Xeon).", "a PBEsol single point in VASP, on the coarse mesh, 7 runs (107 to 109 atoms): 490 to 1,630 s each on 16 vCPUs (AMD EPYC, Intel Xeon).", "a RPBE single point in VASP, on the coarse mesh, 7 runs (107 to 109 atoms): 670 to 1,095 s each on 16 vCPUs (AMD EPYC, Intel Xeon).", "a search for forms and paths with the learned potential PET-MAD-S 1.6, which only proposes structures (109 atoms): 1,067 s on 8 vCPUs (Intel Xeon).", "a search for forms and paths with the learned potential PET-OMat-S 1.0, which only proposes structures (109 atoms): 414 s on 8 vCPUs (AMD EPYC).", "the choice of the next runs, with any further paths from the learned potential PET-MAD-S 1.6, 3 runs: 2 s each on 4 vCPUs (AMD EPYC).", "a r²SCAN single point in VASP, to screen a proposed structure, 8 runs (107 to 109 atoms): 442 to 1,638 s each on 16 vCPUs (AMD EPYC, Intel Xeon).", "a r²SCAN relaxation in VASP, with the guest's force constants, 4 runs (108 to 109 atoms): 1,369 to 3,542 s each on 32 vCPUs (AMD EPYC, Intel Xeon).", "a r²SCAN search for a saddle in VASP, with the guest's force constants and a descent to its ends (109 atoms): 3,713 s on 32 vCPUs (AMD EPYC).", "PBEsol single points in VASP, with and without spin, 4 runs (108 to 109 atoms): 1,079 to 3,026 s each on 16 vCPUs (AMD EPYC).", "a search for single sites' forms with the learned potential PET-MAD-S 1.6, which only proposes structures, 2 runs (107 atoms): 273 to 316 s each on 4 vCPUs (AMD EPYC).", "a search for single sites' forms with the learned potential PET-OMat-S 1.0, which only proposes structures, 2 runs (107 atoms): 238 to 246 s each on 4 vCPUs (AMD EPYC).", "a r²SCAN relaxation in VASP, 2 runs (107 atoms): 880 to 1,251 s each on 32 vCPUs (AMD EPYC).", "a search for the guest's forms at a vacancy with the learned potential PET-MAD-S 1.6, which only proposes structures, 4 runs (108 atoms): 87 to 357 s each on 8 vCPUs (AMD EPYC, Intel Xeon).", "a search for the guest's forms at a vacancy with the learned potential PET-OMat-S 1.0, which only proposes structures, 2 runs (108 atoms): 193 to 291 s each on 8 vCPUs (Intel Xeon)."]}